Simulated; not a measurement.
{"reaction": "MoCl5 + Si(OH)3(Si(OH)3) → Mo(Si(OH)3)Cl4 + SiCl(OH)3", "site": "Si(OH)3(Si(OH)3) stands for an oxygen vacancy, which is an Si–Si bond. The surface is silica.", "what": "Exchange. It breaks Mo–Cl and Si–Si, and makes Mo–Si and Si–Cl.", "about": "In area-selective deposition, unwanted growth often starts at a few sites or flaws of the surface that should stay bare. This is one first reaction at such a site, of a precursor, a fragment of one, an inhibitor, a co-reactant or a by-product. The second reactant is a small molecule that stands for one site of a surface, and its other groups only cap the bonds that would go on into the solid. It's free in the gas, so it lacks the solid's stiffness, crowding and neighbouring sites, and a cap that bends round and binds can set a value or a trend. Each molecule is taken as a monomer, though some dimerise, as many of Al's do. The entropies and rates are those of two free molecules, so they don't give a chance of sticking to a surface. The reaction was listed by rule, so the same pair may react faster in another way, and its molecules may never have been made. A complex may be held by a cap, and needn't be the lowest. Formulas show which atoms were joined at the start, and no multiple bonds.", "method": {"program": "PySCF 2.15.1, in Gaussian basis sets with density fitting. Elements beyond Kr have scalar-relativistic core potentials, and lighter ones no relativity.", "search": "The learned potential OrbMol-v2 searched each molecule's shapes, conformers and spins. It sought the path from random guesses with the bonds half made, and by drawing the free molecules together, and followed each saddle down on both sides. Isomers of one complex are taken to interconvert freely.", "structures": "The lowest few forms of each molecule and the lowest path's saddles were relaxed in ωB97X-D3(BJ), in def2-TZVP with def2-SVP on C and H. So were that path's intermediates, and the reactants' complex and the deepest one where the potential binds them by over 34 kJ/mol, in one whole spin. That functional also gave the harmonic vibrations (by finite differences), the dipoles, the Mayer bond orders and the Hirshfeld charges, whose free atoms are spherical, spin-restricted Hartree–Fock ones.", "energies": "Single points on those structures in def2-TZVPD, with no counterpoise correction. ωB97M-V is the main method, and each molecule has the spin that is lowest in it. Open shells are unrestricted, and so is a singlet saddle, pair's complex or molecule with a partly filled d shell, where ωB97X-D3(BJ) finds that lower. Those states were tested for stability only in that functional, from which the others start. The d⁰ molecules of Cr, Ru and Os were tested too, unless a doubt says otherwise, but are taken as open shells only where all four functionals prefer that by 8 kJ/mol or more, since exact exchange favours it. Other singlet molecules are restricted and untested. r²SCAN has no exact exchange, and usually puts barriers too low. Spin–orbit coupling is left out, but for the levels of free O, OH and halogen atoms, which are from separate first-order PBE0 runs in our DFT code.", "thermal_terms": "Ideal gases at 1 bar, of rigid rotors with unscaled harmonic vibrations, each in one conformer. The entropy of modes under about 100 cm⁻¹ is damped by Grimme's formula. All the methods share these terms."}, "known_errors": ["Against measurements on small molecules, ωB97M-V missed three of our five marks. Its reaction enthalpies are off by 7 kJ/mol on average (8%) in 27 cases with no transition metal, which passed, and by 20 (24%) in 14 with one, which missed. Its 16 rates of abstraction are off threefold on average, which passed. Its 12 other rates are off twentyfold, and their changes between like cases by 106%, which missed. The worst are its only two of transition metals: Ti(NMe2)4 with NH3 is ten million times too slow, for no known reason, and Fe(CO)4 with H2, which changes spin, 20,000 times too fast. Its 20 activation energies are off by 7 kJ/mol (42%), which missed. In that order CCSD(T), which lacks that Ti case, is off by 6%, 16%, elevenfold, eightfold and 21%. Four more cases have no calculated rate. Nearly all the rates are of silanes and germanes, and none is of Mo, W, Ru, Rh or Ir, nor of an exchange between centres, a silylation, an addition to an oxo or a transfer of O.", "In 47 random cases with a rate, most of them small, a separate search from other random starts gave one over ten times higher in 1 (2%), by 300,000 times, and over ten times lower in 2.", "DFT refines only the potential's lowest saddle for a stage, unless that fails. ", "No site's model was checked against a measurement on a surface. So a small difference between two sites may be chance."], "molecules": {"MoCl5": {"spin": "doublet", "reacting_bonds": ["Mo–Cl 2.28 Å, order 1.13"], "charges_e": ["Mo +0.65"], "dipole_D": 1.23, "symmetry_number": 2}, "Si(OH)3(Si(OH)3)": {"spin": "singlet", "reacting_bonds": ["Si–Si 2.32 Å, order 0.88"], "charges_e": ["Si +0.42"], "dipole_D": 0.12, "symmetry_number": 2}, "Mo(Si(OH)3)Cl4": {"spin": "doublet", "reacting_bonds": ["Mo–Si 2.48 Å, order 0.84"], "charges_e": ["Mo +0.52"], "dipole_D": 2.66, "symmetry_number": 1}, "SiCl(OH)3": {"spin": "singlet", "reacting_bonds": ["Si–Cl 2.06 Å, order 1.13"], "charges_e": ["Si +0.52"], "dipole_D": 0.68, "symmetry_number": 3}}, "reaction_enthalpy_at_298_K_kJ_mol": {"ωB97M-V": -129.8, "PW6B95-D3(BJ)": -111.4, "PBE0-D3(BJ)": -103.2, "r²SCAN-D4": -92.9, "range": "36.9 kJ/mol, 34% of their mean size", "signs": "agree"}, "of_which_zero_point_kJ_mol": 2.5, "reaction_entropy_at_298_K_J_mol_K": -9.2, "ωB97M-V_reaction_free_energy_at_1_bar_kJ_mol": {"100 °C": -126.6, "200 °C": -126.0, "300 °C": -125.5, "400 °C": -125.0}, "paths": [{"whole_spin": "doublet", "tries": 668, "path": "The lowest found, which DFT didn't confirm whole, so it has no rate. A lower one may exist.", "stages": [{"no_saddle_in_DFT": "The potential has one between the reactants' complex and the products' complex. Its run crashed, or ran out of time or memory."}], "lowest_complexes_found": [{"what": "the products' complex", "enthalpy_over_the_free_reactants_at_298_K_kJ_mol": {"ωB97M-V": -197.5, "PW6B95-D3(BJ)": -175.4, "PBE0-D3(BJ)": -161.0, "r²SCAN-D4": -146.9, "range": "50.6 kJ/mol, 30% of their mean size", "signs": "agree"}, "entropy_at_298_K_J_mol_K": -213.3, "parting": ["Mo–Cl 5.37 Å, order 0.00", "Si–Si 3.85 Å, order 0.00"], "forming": ["Mo–Si 2.47 Å, order 0.80", "Si–Cl 2.02 Å, order 1.26"], "other_bonds_between_the_two": ["Mo–O 2.40 Å, order 0.29", "Mo–O 2.48 Å, order 0.19"], "charge_on_the_first_reactants_atoms_e": -0.35, "spin_on_them": 1.03}, {"what": "the reactants' complex", "enthalpy_over_the_free_reactants_at_298_K_kJ_mol": {"ωB97M-V": -79.3, "PW6B95-D3(BJ)": -80.2, "PBE0-D3(BJ)": -76.5, "r²SCAN-D4": -77.3, "range": "3.7 kJ/mol, 5% of their mean size", "signs": "agree"}, "entropy_at_298_K_J_mol_K": -189.7, "parting": ["Mo–Cl 2.32 Å, order 0.98", "Si–Si 2.32 Å, order 0.88"], "forming": ["Mo–Si 3.59 Å, order 0.00", "Si–Cl 3.36 Å, order 0.04"], "other_bonds_between_the_two": ["Mo–O 2.20 Å, order 0.33"], "charge_on_the_first_reactants_atoms_e": -0.04, "spin_on_them": 0.99}]}], "doubts": ["Some of these results are doubtful; see the notes after them."], "notes_on_the_results": {"doubts": ["In the product the new group has bent back and binds the metal again (Mo–O 2.38 Å, order 0.26), which lowers its enthalpy and entropy. A surface may not allow that, unless it's by a neighbouring group of the site itself.", "In ωB97X-D3(BJ) Mo(Si(OH)3)Cl4 has a doublet form at least 28 kJ/mol lower, in which a new Cl–Si bond has formed, so it may not last."]}, "run_times": ["search over shapes, conformers and spins, with the learned potential OrbMol-v2, 4 runs (6 to 14 atoms): 19 to 68 s each on 4 vCPUs (AMD EPYC, Intel Xeon).", "ωB97X-D3(BJ) relaxations and vibrations, and single points in four functionals, in PySCF, 2 runs (6 to 12 atoms): 1,621 to 3,136 s each on 16 vCPUs (AMD EPYC, Intel Xeon).", "ωB97X-D3(BJ) relaxations and vibrations, and single points in four functionals, in PySCF, 2 runs (8 to 14 atoms): 154 to 511 s each on 8 vCPUs (AMD EPYC).", "search for a reaction's path, with the learned potential OrbMol-v2, 2 runs (20 atoms): 2,497 to 2,551 s each on 16 vCPUs (AMD EPYC).", "a saddle search in PySCF, with no result as it passed its time limit: 60,004 s on 32 vCPUs (AMD EPYC).", "a saddle search in PySCF, with no result as it passed its time limit: 60,004 s on 60 vCPUs (Intel Xeon).", "ωB97X-D3(BJ) relaxation of a complex, its vibrations, and single points in four functionals, in PySCF, 2 runs (20 atoms): 6,031 to 7,448 s each on 32 vCPUs (AMD EPYC)."]}